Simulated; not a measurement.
{"material": "Pna2₁ MgSiN₂(010) on I4₁/a BaWO₄(101)", "family": "junctions of semiconductors and insulators", "design": {"substrate": "BaWO4", "film": "MgSiN2", "fit": 1}, "method": "One abrupt interface between two stoichiometric slabs in vacuum, at 0 K, with the film strained to the substrate. Indices are on the axes of each space group's standard setting. Each crystal was relaxed beforehand in r²SCAN+rVV10 in VASP. The learned potential PET-MAD ranked its faces and endings, and with D3 chose the arrangement, and but for magnetic metals and some other magnets set the film's thinning and inner displacements and each slab's far face, which DFT holds as they are. r²SCAN+rVV10 in our DFT code (PAW, 480 eV, dipole correction) relaxed up to 6 Å on each side of the interface, and the same atoms of each slab alone, for up to three pairs of endings. The values are those of the pair with the highest work of separation less the cost of its two cuts, which is the potential's less what the bare slabs gain in DFT. Band edges are those of the unstrained bulk crystals in HSE06, plus any spin–orbit shift from r²SCAN in VASP, lined up by the atoms' potentials in each slab's middle, and followed to the interface along any field there.", "check_against_measurements": {"summary": "The valence offsets were compared with published measurements on 103 pairs, whatever face was measured, and the conduction offsets on 40, many of them derived from measured gaps. They were 0.91 and 0.93 eV off (root mean square). Half of the valence offsets were within 0.38 eV, but 19 missed by over 1 eV, and the worst by 3.9 eV. Sorted afterwards, those with a face that is said to be made neutral by a partly filled plane, or with a warning of a field, did no better than predicting no change, and those with a gap of over 6 eV were about 1.2 eV off. The work and the dipole are unchecked. About a fifth of the library was added after this comparison: most of its magnets, ordered alloys and semimetals, every crystal of over 24 atoms, and those with Pr, Nd or a noble gas.", "properties": {"valence offset": {"bar": "missed, with a mean error in a change of 0.92 eV, against a bar of 0.35 and 1.76 for predicting no change", "least_change_taken_as_resolved": "0.95 eV"}, "conduction offset": {"bar": "missed, with a mean error in a change of 0.70 eV, against a bar of 0.35 and 1.42 for predicting no change", "least_change_taken_as_resolved": "0.95 eV"}}}, "known_limit": "Our DFT code often warns that a k-mesh, which is shifted off Γ, lacks the crystal's symmetry. For 107 bulk crystals with that warning, the HSE06 gaps were within 0.1 eV of VASP's. Its effect on the slabs is untested.", "warnings": ["Nothing tests how far the two crystals would react in time, or whether this interface could be grown. Other faces, endings or oxygen contents can give very different values."], "caution": "Some of these results are doubtful; see the notes after them.", "substrate": {"formula": "BaWO4", "space_group": "I4_1/a", "lattice_lengths_A": [5.609, 5.609, 12.56], "face": "(101)", "cells_in_the_ending": 1, "outer_planes_before_relaxing": "BaO, O at 0.5 Å, O at 1.0 Å, WO at 1.4 Å", "on_the_relaxed_bare_face": "each element's outermost atom lies at a depth of 0.0 Å for O, 0.1 Å for Ba and 1.1 Å for W", "hse06_gap_eV": 6.22, "r2scan_rvv10_gap_without_spin_orbit_coupling_eV": 5.19, "spin_orbit_coupling_included": true, "bare_ionisation_energy_eV": 6.62, "bare_electron_affinity_eV": 0.41}, "film": {"formula": "MgSiN2", "space_group": "Pna2_1", "lattice_lengths_A": [5.261, 6.445, 4.974], "face": "(010)", "cells_in_the_ending": 1, "outer_planes_before_relaxing": "MgSiN, N at 0.4 Å, MgSiN at 1.7 Å, N at 2.0 Å", "on_the_relaxed_bare_face": "each element's outermost atom lies at a depth of 0.0 Å for N, 0.2 Å for Mg and 0.5 Å for Si", "note": "The lattice lengths are the unstrained crystal's, and the bare levels the strained film's.", "hse06_gap_eV": 5.59, "r2scan_rvv10_gap_without_spin_orbit_coupling_eV": 4.77, "spin_orbit_coupling_included": false, "bare_ionisation_energy_eV": 6.51, "bare_electron_affinity_eV": 0.92}, "fit": "3 cells of MgSiN₂(010) on 2 of BaWO₄(101), with [10-1] along [11-1], in 77.2 Å² and 240 atoms; the film is strained by +2.6% and −4.2% in the plane and +0.9% along its normal", "values": {"valence_offset_eV": 2.35, "conduction_offset_eV": 1.73, "work_of_separation_J_per_m2": 0.9, "shortest_distance_across_A": 1.74, "interface_dipole_eV": 2.24, "alignment": "staggered (type II), with the lower conduction edge in BaWO₄ and the higher valence edge in MgSiN₂"}, "standard_errors": {}, "definitions": {"valence_offset_eV": "The film's valence edge less the substrate's.", "conduction_offset_eV": "The film's conduction edge less the substrate's.", "work_of_separation_J_per_m2": "The energy to part the interface into two relaxed slabs, with the film still strained.", "shortest_distance_across_A": "The shortest distance between an atom of the substrate and one of the film.", "interface_dipole_eV": "How far joining raises the film's levels against the substrate's, from where a common vacuum level puts them."}, "search": ["the learned potential PET-MAD, with D3's dispersion, relaxed 32 placings of 2 pairs of endings, and has a work of separation of 0.98 J/m² for this one", "BaWO₄ ends, before relaxing and in one cell of its face, in BaO, O at 0.5 Å, O at 1.0 Å, WO at 1.4 Å", "MgSiN₂ ends, before relaxing and in one cell of its face, in MgSiN, N at 0.4 Å, MgSiN at 1.7 Å, N at 2.0 Å"], "other_endings": ["in the same DFT with MgSiN₂ ending in another arrangement of the same planes, which ranks 0.10 J/m² behind: valence offset +1.70 eV, conduction offset +1.08 eV, dipole +1.60 eV and work of separation 0.95 J/m², with a bare ionisation energy of 6.52 eV for MgSiN₂ and Si–O nearest across (its joined cell's furthest atom, of O, moved 1.19 Å)"], "bonding": "shortest distance across 1.74 Å (Si–O, the film's atom first); contacts within 1.17 times their covalent radii and 0.7 Å of both atoms' shortest: Si–O 1.3 per nm² at 1.74 Å, Mg–O 3.9 per nm² at 1.96–2.09 Å, N–W 1.3 per nm² at 2.35 Å, N–Ba 3.9 per nm² at 2.66–3.25 Å, Si–Ba 1.3 per nm² at 3.07 Å", "structure": {"cell_A": [[-2.805, 6.878, 0.0], [-8.414, -6.878, 0.0], [0.0, 0.0, 53.76]], "symbols": "Ba O O O W O O W O O O Ba Ba O O O W O O W O O O Ba Ba O O O W O O W O O O Ba Ba O O O W O O W O O O Ba Ba O O O W O O W O O O Ba Ba O O O W O O W O O O Ba Ba O O O W O O W O O O Ba Ba O O O W O O W O O O Ba N Si Mg N N Mg Si N N Si Mg N N Mg Si N N Si Mg N N Mg Si N N Si Mg N N Mg Si N N Si Mg N N Mg Si N N Si Mg N N Mg Si N N Si Mg N N Mg Si N N Si Mg N N Mg Si N N Si Mg N N Mg Si N N Si Mg N N Mg Si N N Si Mg N N Mg Si N N Si Mg N N Mg Si N N Si Mg N N Mg Si N N Si Mg N N Mg Si N N Si Mg N N Mg Si N N Si Mg N N Mg Si N N Si Mg N N Mg Si N N Si Mg N N Mg Si N", "substrate_atoms": 96, "positions_from_the_learned_potential_A": [[-2.73, 1.78, 7.41], [-6.67, -0.28, 7.3], [-2.18, 4.28, 7.63], [-7.75, -3.77, 8.19], [-2.76, 5.77, 8.4], [-4.17, -0.01, 8.67], [-1.34, 1.68, 9.61], [-8.42, -4.02, 9.81], [-6.34, -1.47, 9.98], [-9.11, -2.56, 10.56], [-4.3, 2.25, 10.86], [-2.8, -0.02, 11.08], [-2.8, 4.03, 12.36], [-1.3, 1.78, 12.58], [-10.5, -0.28, 12.87], [-7.7, -1.32, 13.33], [-8.41, -5.72, 13.64], [-4.31, 2.37, 13.89], [-9.71, -2.91, 14.68], [-8.41, -1.71, 14.92], [-0.72, 0.78, 15.23], [-9.13, -0.27, 15.7], [-7.12, -2.33, 15.98], [-2.8, 2.3, 16.2], [-2.8, 6.31, 17.48], [-9.71, -2.81, 17.7], [-7.7, -4.87, 17.99], [-2.09, 0.96, 18.45], [-8.41, -3.43, 18.76], [-7.12, -2.23, 19.01], [-9.71, -0.63, 19.8], [-2.8, 0.58, 20.04], [-9.13, -3.82, 20.35], [-3.52, 2.02, 20.82], [-7.12, -0.04, 21.11], [-2.8, 4.59, 21.32], [-8.35, -5.15, 22.62], [-9.84, -0.71, 23.52], [-7.86, -2.63, 23.25], [-1.7, 2.98, 24.96], [-8.37, -1.3, 24.36], [-1.48, -0.04, 23.88], [-4.32, 2.21, 25.14], [-2.89, 2.55, 26.16], [-9.03, -1.49, 26.05], [-3.65, 4.01, 27.06], [-2.71, 0.77, 26.57], [-5.12, -0.18, 26.16], [-8.34, 1.78, 7.41], [-1.06, -0.28, 7.3], [-4.99, -2.6, 7.63], [-4.94, 3.11, 8.19], [-5.56, -1.11, 8.4], [-9.78, -0.01, 8.67], [-6.95, 1.68, 9.61], [-5.61, 2.86, 9.81], [-3.53, 5.41, 9.98], [-3.5, -2.56, 10.56], [-7.11, -4.63, 10.86], [-8.41, -0.02, 11.08], [-5.61, -2.85, 12.36], [-6.9, 1.78, 12.58], [-4.89, -0.28, 12.87], [-2.09, -1.32, 13.33], [-5.61, 1.16, 13.64], [-7.12, -4.51, 13.89], [-4.1, -2.91, 14.68], [-2.8, -1.71, 14.92], [-6.33, 0.78, 15.23], [-3.52, -0.27, 15.7], [-4.31, 4.55, 15.98], [-5.61, -4.57, 16.2], [-5.61, -0.56, 17.48], [-4.1, -2.81, 17.7], [-4.89, 2.01, 17.99], [-7.7, 0.96, 18.45], [-5.61, 3.45, 18.76], [-4.31, 4.65, 19.01], [-4.1, -0.63, 19.8], [-8.41, 0.58, 20.04], [-6.33, 3.06, 20.35], [-6.33, -4.86, 20.82], [-1.51, -0.04, 21.11], [-5.61, -2.29, 21.32], [-5.7, 1.74, 22.64], [-4.27, -0.48, 22.91], [-5.01, 4.29, 22.63], [-5.07, -3.84, 23.52], [-2.79, -1.21, 23.6], [-7.23, 0.06, 24.29], [-7.14, -5.04, 25.13], [-5.82, -3.87, 25.14], [-3.27, -1.82, 25.16], [-6.5, -2.26, 25.52], [-7.44, 2.61, 26.38], [-2.92, 6.69, 26.06], [-3.79, 3.72, 46.46], [-2.23, 3.6, 45.98], [-4.6, 1.87, 46.31], [-9.7, -1.91, 46.07], [-3.62, -2.13, 44.83], [-4.45, 4.55, 44.69], [-6.97, 3.1, 44.65], [-0.98, -0.32, 44.46], [-9.85, -1.46, 43.22], [-4.64, 1.97, 43.03], [-2.08, 3.39, 42.98], [-4.11, 3.62, 42.83], [-3.61, 6.12, 41.59], [-6.93, 3.01, 41.42], [-4.36, 4.57, 41.4], [-3.26, -1.97, 41.2], [-3.73, 3.76, 39.98], [-2.03, 3.42, 39.79], [-4.6, 1.86, 39.76], [-9.69, -1.91, 39.59], [-3.64, -2.12, 38.35], [-4.42, 4.54, 38.16], [-6.97, 3.11, 38.15], [-0.97, -0.32, 37.95], [-9.85, -1.47, 36.73], [-4.63, 1.96, 36.53], [-2.08, 3.39, 36.52], [-4.11, 3.61, 36.32], [-3.61, 6.12, 35.09], [-6.93, 3.01, 34.92], [-4.36, 4.57, 34.89], [-3.26, -1.97, 34.7], [-3.73, 3.76, 33.48], [-2.03, 3.43, 33.28], [-4.59, 1.87, 33.26], [-9.68, -1.9, 33.09], [-3.62, -2.12, 31.87], [-4.4, 4.53, 31.64], [-6.97, 3.12, 31.64], [-0.97, -0.31, 31.47], [-9.85, -1.47, 30.21], [-4.61, 1.98, 30.03], [-2.1, 3.43, 29.96], [-4.07, 3.6, 29.8], [-3.57, 6.13, 28.61], [-6.89, 3.09, 28.23], [-4.44, 4.66, 28.46], [-3.26, -1.89, 28.27], [-5.66, -0.87, 46.46], [-4.1, -0.98, 45.98], [-6.47, -2.72, 46.31], [-3.15, 0.38, 46.07], [-8.29, 0.16, 44.83], [-6.32, -0.04, 44.69], [-8.84, -1.49, 44.65], [-5.65, 1.97, 44.46], [-3.31, 0.83, 43.22], [-6.51, -2.62, 43.03], [-3.95, -1.19, 42.98], [-5.98, -0.97, 42.83], [-5.48, 1.53, 41.59], [-8.8, -1.58, 41.42], [-6.23, -0.02, 41.4], [-7.93, 0.32, 41.2], [-5.6, -0.82, 39.98], [-3.9, -1.16, 39.79], [-6.47, -2.72, 39.76], [-3.14, 0.39, 39.59], [-8.31, 0.18, 38.35], [-6.29, -0.05, 38.16], [-8.84, -1.47, 38.15], [-5.64, 1.97, 37.95], [-3.31, 0.82, 36.73], [-6.5, -2.62, 36.53], [-3.95, -1.19, 36.52], [-5.98, -0.97, 36.32], [-5.48, 1.53, 35.09], [-8.8, -1.58, 34.92], [-6.23, -0.02, 34.89], [-7.93, 0.32, 34.7], [-5.6, -0.82, 33.48], [-3.89, -1.16, 33.28], [-6.46, -2.72, 33.26], [-3.14, 0.39, 33.1], [-8.32, 0.19, 31.85], [-6.29, -0.03, 31.73], [-8.85, -1.47, 31.63], [-5.65, 1.98, 31.46], [-3.33, 0.82, 30.26], [-6.52, -2.64, 30.04], [-3.95, -1.23, 30.03], [-5.94, -1.0, 29.91], [-5.48, 1.51, 28.61], [-8.74, -1.57, 28.09], [-6.5, 0.21, 28.89], [-8.0, 0.28, 28.31], [-7.53, -5.45, 46.46], [-8.78, 1.31, 45.98], [-2.73, 6.46, 46.31], [-7.83, 2.68, 46.07], [-1.75, 2.45, 44.83], [-8.18, -4.62, 44.69], [-2.3, 0.8, 44.65], [-7.52, -2.62, 44.46], [-5.18, -3.75, 43.22], [-2.77, 6.55, 43.03], [-8.63, 1.1, 42.98], [-7.85, -5.55, 42.83], [-7.35, -3.05, 41.59], [-2.26, 0.72, 41.42], [-8.1, -4.6, 41.4], [-1.39, 2.61, 41.2], [-7.46, -5.41, 39.98], [-8.57, 1.13, 39.79], [-2.73, 6.45, 39.76], [-7.82, 2.68, 39.59], [-1.77, 2.47, 38.35], [-8.16, -4.63, 38.16], [-2.3, 0.82, 38.15], [-7.51, -2.61, 37.95], [-5.18, -3.76, 36.73], [-2.76, 6.55, 36.53], [-8.62, 1.1, 36.52], [-7.84, -5.56, 36.32], [-7.35, -3.05, 35.09], [-2.26, 0.72, 34.92], [-8.1, -4.6, 34.89], [-1.39, 2.61, 34.7], [-7.46, -5.41, 33.48], [-8.57, 1.13, 33.28], [-2.72, 6.44, 33.26], [-7.81, 2.68, 33.08], [-1.78, 2.48, 31.84], [-8.18, -4.62, 31.71], [-2.3, 0.82, 31.66], [-7.52, -2.62, 31.47], [-5.18, -3.74, 30.21], [-2.76, 6.53, 30.03], [-8.7, 1.16, 29.99], [-7.88, -5.55, 29.85], [-7.41, -3.05, 28.63], [-2.35, 0.51, 28.47], [-8.34, -4.42, 28.69], [-1.47, 2.51, 28.09]], "relaxed_positions_A": [[-2.73, 1.78, 7.41], [-6.67, -0.28, 7.3], [-2.18, 4.28, 7.63], [-7.75, -3.77, 8.19], [-2.76, 5.77, 8.4], [-4.17, -0.01, 8.67], [-1.34, 1.68, 9.61], [-8.42, -4.02, 9.81], [-6.34, -1.47, 9.98], [-9.11, -2.56, 10.56], [-4.3, 2.25, 10.86], [-2.8, -0.02, 11.08], [-2.8, 4.03, 12.36], [-1.3, 1.78, 12.58], [-10.5, -0.28, 12.87], [-7.7, -1.32, 13.33], [-8.41, -5.72, 13.64], [-4.31, 2.37, 13.89], [-9.71, -2.91, 14.68], [-8.41, -1.71, 14.92], [-0.72, 0.78, 15.23], [-9.13, -0.27, 15.7], [-7.12, -2.33, 15.98], [-2.8, 2.3, 16.2], [-2.8, 6.31, 17.48], [-9.71, -2.81, 17.7], [-7.7, -4.87, 17.99], [-2.09, 0.96, 18.45], [-8.41, -3.43, 18.76], [-7.12, -2.23, 19.01], [-9.71, -0.63, 19.8], [-2.8, 0.58, 20.04], [-9.13, -3.82, 20.35], [-3.52, 2.02, 20.82], [-7.12, -0.04, 21.11], [-2.8, 4.59, 21.32], [-8.35, -5.15, 22.68], [-9.83, -0.7, 23.49], [-7.86, -2.62, 23.2], [-1.7, 2.99, 24.88], [-8.36, -1.3, 24.33], [-1.48, -0.05, 23.87], [-4.3, 2.19, 25.12], [-2.86, 2.55, 26.12], [-9.02, -1.5, 26.02], [-3.63, 4.01, 27.01], [-2.69, 0.76, 26.51], [-5.11, -0.18, 26.16], [-8.34, 1.78, 7.41], [-1.06, -0.28, 7.3], [-4.99, -2.6, 7.63], [-4.94, 3.11, 8.19], [-5.56, -1.11, 8.4], [-9.78, -0.01, 8.67], [-6.95, 1.68, 9.61], [-5.61, 2.86, 9.81], [-3.53, 5.41, 9.98], [-3.5, -2.56, 10.56], [-7.11, -4.63, 10.86], [-8.41, -0.02, 11.08], [-5.61, -2.85, 12.36], [-6.9, 1.78, 12.58], [-4.89, -0.28, 12.87], [-2.09, -1.32, 13.33], [-5.61, 1.16, 13.64], [-7.12, -4.51, 13.89], [-4.1, -2.91, 14.68], [-2.8, -1.71, 14.92], [-6.33, 0.78, 15.23], [-3.52, -0.27, 15.7], [-4.31, 4.55, 15.98], [-5.61, -4.57, 16.2], [-5.61, -0.56, 17.48], [-4.1, -2.81, 17.7], [-4.89, 2.01, 17.99], [-7.7, 0.96, 18.45], [-5.61, 3.45, 18.76], [-4.31, 4.65, 19.01], [-4.1, -0.63, 19.8], [-8.41, 0.58, 20.04], [-6.33, 3.06, 20.35], [-6.33, -4.86, 20.82], [-1.51, -0.04, 21.11], [-5.61, -2.29, 21.32], [-5.7, 1.74, 22.7], [-4.26, -0.46, 22.86], [-5.01, 4.28, 22.6], [-5.09, -3.83, 23.49], [-2.8, -1.22, 23.58], [-7.23, 0.07, 24.27], [-7.15, -5.03, 25.13], [-5.83, -3.85, 25.12], [-3.3, -1.84, 25.12], [-6.51, -2.24, 25.47], [-7.44, 2.63, 26.35], [-2.91, 6.66, 26.05], [-3.79, 3.72, 46.44], [-2.24, 3.6, 45.96], [-4.61, 1.87, 46.29], [-9.7, -1.91, 46.05], [-3.62, -2.14, 44.81], [-4.45, 4.54, 44.67], [-6.97, 3.09, 44.63], [-0.98, -0.33, 44.43], [-9.86, -1.47, 43.2], [-4.64, 1.96, 43.01], [-2.09, 3.39, 42.96], [-4.11, 3.61, 42.8], [-3.61, 6.11, 41.57], [-6.94, 3.0, 41.4], [-4.37, 4.56, 41.37], [-3.26, -1.98, 41.18], [-3.73, 3.76, 39.96], [-2.03, 3.42, 39.76], [-4.6, 1.86, 39.74], [-9.69, -1.91, 39.57], [-3.64, -2.12, 38.33], [-4.42, 4.53, 38.14], [-6.97, 3.11, 38.13], [-0.97, -0.32, 37.93], [-9.85, -1.47, 36.7], [-4.64, 1.96, 36.5], [-2.08, 3.39, 36.5], [-4.11, 3.61, 36.3], [-3.61, 6.11, 35.07], [-6.94, 3.0, 34.89], [-4.37, 4.56, 34.87], [-3.26, -1.98, 34.68], [-3.73, 3.76, 33.45], [-2.03, 3.42, 33.25], [-4.59, 1.86, 33.24], [-9.68, -1.91, 33.06], [-3.62, -2.13, 31.84], [-4.41, 4.53, 31.62], [-6.98, 3.11, 31.61], [-0.96, -0.31, 31.44], [-9.84, -1.47, 30.17], [-4.61, 1.97, 30.0], [-2.1, 3.43, 29.93], [-4.08, 3.6, 29.77], [-3.57, 6.12, 28.56], [-6.89, 3.09, 28.21], [-4.44, 4.65, 28.41], [-3.27, -1.89, 28.22], [-5.66, -0.87, 46.44], [-4.11, -0.99, 45.96], [-6.48, -2.72, 46.29], [-3.16, 0.38, 46.05], [-8.3, 0.16, 44.81], [-6.32, -0.04, 44.67], [-8.84, -1.49, 44.63], [-5.65, 1.97, 44.43], [-3.31, 0.83, 43.2], [-6.51, -2.62, 43.01], [-3.96, -1.2, 42.96], [-5.98, -0.97, 42.8], [-5.48, 1.53, 41.57], [-8.81, -1.58, 41.4], [-6.24, -0.02, 41.37], [-7.94, 0.32, 41.18], [-5.6, -0.83, 39.96], [-3.9, -1.17, 39.76], [-6.47, -2.73, 39.74], [-3.15, 0.38, 39.57], [-8.32, 0.17, 38.33], [-6.29, -0.05, 38.14], [-8.84, -1.48, 38.13], [-5.65, 1.97, 37.93], [-3.31, 0.82, 36.7], [-6.51, -2.62, 36.5], [-3.95, -1.2, 36.5], [-5.98, -0.97, 36.3], [-5.48, 1.53, 35.07], [-8.81, -1.58, 34.89], [-6.24, -0.02, 34.87], [-7.94, 0.32, 34.68], [-5.6, -0.83, 33.45], [-3.89, -1.17, 33.26], [-6.47, -2.73, 33.24], [-3.14, 0.38, 33.07], [-8.33, 0.19, 31.81], [-6.3, -0.04, 31.7], [-8.85, -1.47, 31.6], [-5.65, 1.97, 31.42], [-3.32, 0.81, 30.23], [-6.52, -2.64, 30.01], [-3.94, -1.24, 29.99], [-5.94, -1.0, 29.87], [-5.46, 1.51, 28.57], [-8.74, -1.55, 28.09], [-6.5, 0.23, 28.87], [-8.0, 0.3, 28.26], [-7.53, -5.46, 46.44], [-8.78, 1.31, 45.96], [-2.74, 6.45, 46.29], [-7.83, 2.67, 46.05], [-1.75, 2.45, 44.81], [-8.19, -4.63, 44.67], [-2.3, 0.8, 44.63], [-7.52, -2.62, 44.43], [-5.18, -3.76, 43.2], [-2.77, 6.55, 43.01], [-8.63, 1.1, 42.96], [-7.85, -5.56, 42.8], [-7.35, -3.06, 41.57], [-2.26, 0.71, 41.4], [-8.11, -4.61, 41.37], [-1.39, 2.61, 41.18], [-7.47, -5.41, 39.96], [-8.57, 1.12, 39.76], [-2.73, 6.44, 39.74], [-7.82, 2.67, 39.57], [-1.77, 2.46, 38.33], [-8.16, -4.64, 38.14], [-2.3, 0.81, 38.13], [-7.52, -2.62, 37.93], [-5.18, -3.77, 36.7], [-2.77, 6.55, 36.5], [-8.63, 1.1, 36.5], [-7.85, -5.56, 36.3], [-7.35, -3.06, 35.07], [-2.26, 0.71, 34.89], [-8.11, -4.61, 34.87], [-1.39, 2.61, 34.68], [-7.47, -5.41, 33.45], [-8.57, 1.12, 33.26], [-2.73, 6.44, 33.24], [-7.81, 2.67, 33.06], [-1.78, 2.48, 31.81], [-8.18, -4.63, 31.68], [-2.3, 0.82, 31.63], [-7.52, -2.62, 31.44], [-5.18, -3.75, 30.17], [-2.77, 6.52, 29.99], [-8.71, 1.16, 29.97], [-7.89, -5.54, 29.79], [-7.4, -3.04, 28.59], [-2.36, 0.51, 28.43], [-8.34, -4.41, 28.62], [-1.47, 2.51, 28.02]], "largest_force_eV_per_A": 0.053}, "notes_on_the_results": {"warnings": ["The joined cell has rearranged, moving an atom of O in BaWO₄ by 1.9 Å, and another search could end elsewhere."]}, "run_times": ["structure search with the learned potential PET-MAD and D3 (240 atoms): 907 s on 16 vCPUs (Intel Xeon).", "r²SCAN+rVV10 potentials and edges of a bulk crystal in our DFT code, 2 runs (12 to 16 atoms): 6 s each on 16 vCPUs (AMD EPYC).", "HSE06 band edges of a bulk crystal in our DFT code, 2 runs (12 to 16 atoms): 16 to 25 s each on 16 vCPUs (AMD EPYC, Intel Xeon).", "r²SCAN+rVV10 relaxation of a slab in our DFT code, 5 runs (96 to 240 atoms): 66 to 841 s each on 16 vCPUs (AMD EPYC, Intel Xeon).", "r²SCAN+rVV10 single point of a slab in our DFT code, 5 runs (96 to 240 atoms): 45 to 275 s each on 16 vCPUs (AMD EPYC, Intel Xeon)."]}